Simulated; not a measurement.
{"material": "amorphous As₂₇Ge₁₂Sb₅Se₅₆", "family": "chalcogenide glasses", "design": {"Ge": 12, "As": 27, "Sb": 5, "Si": 0, "Ga": 0, "chalcogens": {"Se": 100}}, "nominal_atomic_percent": {"As": 27, "Ge": 12, "Sb": 5, "Se": 56.0}, "method": "One small cell of this glass, which a learned potential quenched from the melt. r²SCAN-D3 in the DFT code relaxed the atoms without spin, in a cell whose volume the potential had set, and HSE06 was run on the result. A gap lies between a cell's highest filled and lowest empty levels at Γ. The gap without tail states leaves about four orbitals per hundred atoms out of each band. The formation energy is from the elements' crystals, with no correction. The quench is many orders of magnitude faster than any real melt's, and the glass has no hydrogen or pores, so a deposited film may be denser or lighter. This composition may crystallise or unmix when it is really melted. In tests r²SCAN-D3 lowered the potential's resting cells by 20 to 75 meV/atom, so the potential's structures are approximate.", "check_against_measurements": "None of these values has been checked against measurements.", "atoms_in_the_cell": {"As": 22, "Ge": 10, "Sb": 4, "Se": 46}, "shows_crystalline_order": false, "formation_energy_ev_per_atom": -0.096, "r2scan_gap_ev": 1.298, "r2scan_gap_without_tail_states_ev": 1.737, "hse06_gap_ev": 1.741, "hse06_gap_without_tail_states_ev": 2.242, "relaxation": {"converged": true, "steps": 37, "energy_change_ev": -2.516, "largest_force_left_ev_per_angstrom": 0.068}, "structure_from_the_learned_potential": {"cubic_cell_side_angstrom": 13.626, "positions_angstrom": {"As": [[10.718, 2.792, 5.792], [0.207, 11.154, 2.971], [5.369, 5.409, 0.143], [11.051, 10.637, 1.945], [8.581, 0.189, 0.988], [7.373, 6.608, 8.745], [10.075, 12.794, 2.747], [1.748, 11.331, 6.115], [2.124, 6.881, 9.953], [8.63, 5.476, 12.064], [9.285, 9.742, 7.864], [4.023, 2.885, 6.245], [11.475, 11.255, 13.215], [2.365, 0.427, 9.748], [7.619, 12.173, 9.845], [8.432, 0.974, 10.834], [6.318, 11.503, 2.926], [3.801, 2.518, 9.79], [7.101, 7.517, 12.012], [0.182, 5.899, 8.68], [9.46, 12.879, 12.509], [1.323, 1.826, 12.406]], "Ge": [[11.065, 6.039, 4.846], [3.163, 11.632, 2.212], [5.931, 6.444, 5.15], [9.468, 1.288, 7.357], [12.155, 9.391, 10.23], [3.402, 5.275, 3.703], [9.009, 7.999, 3.581], [12.797, 6.341, 12.15], [11.685, 0.646, 1.657], [1.404, 9.087, 9.128]], "Sb": [[5.881, 13.191, 7.031], [12.43, 13.388, 5.54], [13.521, 6.778, 2.143], [4.842, 0.866, 1.579]], "Se": [[12.766, 2.029, 6.743], [7.152, 1.834, 7.355], [2.522, 0.242, 2.529], [2.405, 6.074, 1.703], [0.546, 10.549, 10.774], [2.826, 13.585, 12.074], [7.067, 9.965, 8.679], [12.383, 5.092, 0.487], [10.028, 2.118, 0.752], [2.413, 3.242, 4.448], [7.021, 8.529, 4.78], [10.4, 1.33, 9.578], [0.229, 1.413, 10.29], [9.315, 5.644, 3.278], [9.04, 9.288, 1.555], [3.518, 0.558, 6.52], [5.091, 11.928, 0.753], [13.224, 5.277, 4.238], [7.309, 3.976, 13.412], [10.943, 8.416, 4.899], [6.998, 5.168, 6.824], [6.577, 7.432, 0.728], [6.296, 0.177, 3.622], [5.348, 12.884, 9.587], [2.824, 3.626, 11.681], [13.605, 12.121, 7.535], [1.544, 10.207, 1.247], [9.64, 7.454, 8.55], [3.046, 9.999, 7.689], [4.32, 10.723, 4.065], [0.583, 9.623, 4.779], [3.599, 6.852, 5.47], [5.102, 6.296, 11.517], [2.607, 3.672, 8.062], [13.147, 1.671, 3.039], [5.736, 4.879, 3.348], [1.407, 7.153, 12.226], [7.681, 11.337, 12.119], [12.382, 4.908, 10.306], [8.062, 4.583, 9.91], [12.89, 13.146, 13.55], [9.955, 12.829, 6.361], [11.233, 8.133, 12.031], [10.722, 4.901, 6.922], [10.492, 10.953, 9.619], [12.892, 8.289, 8.122]]}}, "structure_relaxed_by_dft": {"cubic_cell_side_angstrom": 13.626, "positions_angstrom": {"As": [[10.321, 2.844, 5.608], [1.095, 10.514, 2.666], [5.521, 4.789, 0.054], [10.785, 10.415, 1.424], [9.071, 0.461, 1.301], [7.457, 7.088, 8.739], [10.062, 12.32, 2.768], [1.582, 11.395, 6.014], [2.41, 7.077, 9.773], [8.77, 5.639, 12.068], [9.125, 10.104, 7.285], [3.598, 3.076, 6.539], [11.183, 11.496, 12.864], [2.342, 0.298, 10.06], [7.534, 12.743, 9.902], [7.552, 1.609, 10.262], [6.907, 11.972, 4.056], [3.5, 2.555, 10.064], [6.876, 7.319, 12.117], [0.753, 5.756, 8.424], [9.643, 13.41, 12.651], [1.271, 1.524, 12.839]], "Ge": [[10.896, 5.977, 4.412], [3.264, 11.558, 3.015], [5.801, 6.602, 5.121], [8.997, 1.691, 7.343], [11.94, 9.524, 9.865], [3.254, 5.267, 3.823], [8.825, 7.784, 3.04], [12.936, 6.448, 11.756], [12.098, 13.544, 2.156], [1.287, 9.14, 8.993]], "Sb": [[5.689, 13.301, 7.161], [11.956, 13.121, 5.68], [0.03, 6.697, 1.87], [5.655, 0.67, 1.678]], "Se": [[12.153, 1.838, 6.798], [6.652, 2.174, 8.06], [3.161, 0.139, 2.192], [2.394, 5.592, 1.641], [0.34, 10.516, 10.668], [2.928, 13.466, 12.37], [6.86, 10.187, 7.68], [12.455, 5.21, 0.099], [11.001, 1.931, 1.527], [2.128, 3.361, 4.685], [6.819, 8.496, 4.098], [9.877, 1.871, 9.546], [0.165, 1.1, 10.769], [9.161, 5.44, 2.866], [8.761, 9.142, 1.07], [3.249, 0.732, 6.664], [6.513, 11.862, 1.654], [13.038, 5.167, 3.84], [7.69, 3.809, 13.195], [10.787, 8.34, 4.294], [6.7, 5.525, 7.017], [6.301, 6.959, 0.797], [6.659, 0.758, 4.118], [5.135, 12.727, 9.685], [2.648, 3.439, 12.057], [13.57, 12.248, 7.532], [3.205, 9.611, 1.711], [9.558, 7.797, 7.902], [2.904, 10.189, 7.645], [4.715, 11.199, 4.882], [0.475, 9.61, 4.814], [3.46, 7.105, 5.322], [5.116, 5.789, 11.532], [1.889, 3.391, 8.327], [0.098, 0.217, 3.818], [5.576, 4.745, 3.6], [1.576, 7.095, 11.979], [7.643, 12.141, 12.244], [12.804, 4.905, 9.941], [8.557, 5.113, 9.709], [13.101, 12.544, 0.226], [8.866, 13.154, 6.56], [11.194, 8.063, 11.606], [10.588, 5.013, 6.56], [10.325, 11.133, 9.34], [12.874, 8.391, 7.94]]}}, "run_times": ["a learned potential's quench at 0.5 K/ps in LAMMPS, 4 melts to a run, 4 runs (400 atoms): 8,102 to 8,425 s each on 4 vCPUs (AMD EPYC).", "a learned potential's quench of 6 small cells in LAMMPS (82 atoms): 215 s on 4 vCPUs (AMD EPYC).", "r²SCAN-D3 relaxation, 6 runs (80 to 82 atoms): 113 to 805 s each on 16 vCPUs (AMD EPYC, Intel Xeon).", "r²SCAN-D3 single point, 6 runs (80 to 82 atoms): 13 to 31 s each on 16 vCPUs (AMD EPYC, Intel Xeon).", "HSE06 single point, 6 runs (80 to 82 atoms): 32 to 91 s each on 16 vCPUs (AMD EPYC, Intel Xeon)."]}